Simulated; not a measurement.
{"material": "Fm-3m LaBi(100) on F-43m CdTe(100)", "family": "metals on semiconductors and insulators", "design": {"substrate": "CdTe", "film": "LaBi", "fit": 1}, "method": "One abrupt interface between two stoichiometric slabs in vacuum, at 0 K, with the film strained to the substrate. Indices are on the axes of each space group's standard setting. Each crystal was relaxed beforehand in r²SCAN+rVV10 in VASP. The learned potential PET-MAD ranked its faces and endings, and with D3 chose the arrangement, and but for magnetic metals and some other magnets set the film's thinning and inner displacements and each slab's far face, which DFT holds as they are. r²SCAN+rVV10 in our DFT code (PAW, 480 eV, dipole correction) relaxed up to 6 Å on each side of the interface, and the same atoms of each slab alone, for up to three pairs of endings. The values are those of the pair with the highest work of separation less the cost of its two cuts, which is the potential's less what the bare slabs gain in DFT. Band edges are those of the unstrained bulk crystals in HSE06, plus any spin–orbit shift from r²SCAN in VASP, lined up by the atoms' potentials in each slab's middle, and followed to the interface along any field there.", "check_against_measurements": {"summary": "The barriers were compared with published measurements on 249 pairs, whatever face was measured and with a pair's two barriers related by its measured gap, and were 0.45 eV off for electrons and 0.53 for holes (root mean square), with the largest misses on wide gaps. Their differences between two substrates under one metal beat predicting none, though for electrons only narrowly without the gaps of over 5 eV, but those between two metals on one substrate didn't: they were 0.44 eV off against 0.38, though 70% of those measured at 0.2 eV or more had the right sign. The works were compared with those of 62 pairs, mostly from liquid drops on ceramics or glass and then raised by 28% (the median by which the solid metals' calculated surface energies exceed their liquids' measured surface tensions), and were 0.76 J/m² too high on average, most of all on nitrides, SiC and diamond, and their differences were worse than predicting none (1.04 against 0.54 J/m²). The dipole is unchecked. Where two metals' barriers were calculated to differ by 0.65 eV or more, the measured difference was typically a third of that, so a ranking of metals is the calculation's, and may not hold in real contacts. The 25 electron barriers that were calculated at 0.6 eV or less, with 1.5 eV or more for holes, were 0.5 eV too low on average. About a fifth of the library was added after this comparison: most of its magnets, ordered alloys and semimetals, every crystal of over 24 atoms, and those with Pr, Nd or a noble gas. Eleven electron barriers with those metals, seven of them Cr's, were then 0.77 eV off, or 0.43 without Cr on BN, which was 2.2 eV too low. Three more were stopped unfinished.", "properties": {"electron barrier": {"bar": "missed, with an error in a change of substrate of 0.63 eV, against a bar of 0.40 and 1.31 for predicting no change", "least_change_taken_as_resolved": "0.65 eV"}, "hole barrier": {"bar": "missed, with an error in a change of substrate of 0.80 eV, against a bar of 0.40 and 1.71 for predicting no change", "least_change_taken_as_resolved": "0.8 eV"}}, "failed": {"a barrier's change between two metals on one substrate": "an error of 0.44 eV, against a bar of 0.40 and 0.38 for predicting no change", "work of separation": "an error in a change of 1.04 J/m², against a bar of 0.45 and 0.54 for predicting no change"}}, "known_limit": "Against measurements of liquid metals on crystals with a gap, this method's works of separation did worse than predicting no change. They are those of ideal, clean faces, and can be many times the measured ones, above all on diamond, SiC and nitrides. Our DFT code often warns that a k-mesh, which is shifted off Γ, lacks the crystal's symmetry. For 107 bulk crystals with that warning, the HSE06 gaps were within 0.1 eV of VASP's. Its effect on the slabs is untested.", "warnings": ["Nothing tests how far the two crystals would react in time, or whether this interface could be grown. Other faces, endings or oxygen contents can give very different values."], "caution": "Some of these results are doubtful; see the notes after them.", "substrate": {"formula": "CdTe", "space_group": "F-43m", "lattice_lengths_A": [6.527, 6.527, 6.527], "face": "(100)", "cells_in_the_ending": 2, "outer_planes_before_relaxing": "Cd, Te₂ at 1.6 Å", "on_the_relaxed_bare_face": "each element's outermost atom lies at a depth of 0.0 Å for Cd and 0.0 Å for Te", "hse06_gap_eV": 1.29, "r2scan_rvv10_gap_without_spin_orbit_coupling_eV": 1.17, "spin_orbit_coupling_included": true, "bare_ionisation_energy_eV": 5.3, "bare_electron_affinity_eV": 4.01}, "film": {"formula": "LaBi", "space_group": "Fm-3m", "lattice_lengths_A": [6.63, 6.63, 6.63], "face": "(100)", "cells_in_the_ending": 1, "outer_planes_before_relaxing": "LaBi, LaBi at 3.3 Å", "on_the_relaxed_bare_face": "each element's outermost atom lies at a depth of 0.0 Å for Bi and 0.2 Å for La", "note": "The lattice lengths are the unstrained crystal's, and the bare levels the strained film's.", "bare_work_function_eV": 3.8}, "fit": "2 cells of LaBi(100) on 2 of CdTe(100), with [010] along [001], in 42.6 Å² and 44 atoms; the film is strained by −1.6% and −1.6% in the plane and +0.5% along its normal", "values": {"electron_barrier_eV": 0.51, "hole_barrier_eV": 0.78, "work_of_separation_J_per_m2": 0.85, "shortest_distance_across_A": 3.19, "interface_dipole_eV": -0.72}, "standard_errors": {}, "definitions": {"electron_barrier_eV": "The substrate's conduction edge less the Fermi level.", "hole_barrier_eV": "The Fermi level less the substrate's valence edge.", "work_of_separation_J_per_m2": "The energy to part the interface into two relaxed slabs, with the film still strained.", "shortest_distance_across_A": "The shortest distance between an atom of the substrate and one of the film.", "interface_dipole_eV": "How far joining raises the film's levels against the substrate's, from where a common vacuum level puts them."}, "search": ["the learned potential PET-MAD, with D3's dispersion, relaxed 32 placings of 2 pairs of endings, and has a work of separation of 0.90 J/m² for this one", "CdTe(100) is made neutral by a partly filled outer plane, and ends, before relaxing and in 2 cells of its face, in Cd, Te₂ at 1.6 Å", "LaBi ends, before relaxing and in one cell of its face, in LaBi, LaBi at 3.3 Å"], "other_endings": ["in the same DFT with CdTe ending in Te, Cd₂ at 1.6 Å, which ranks 0.78 J/m² behind: electron barrier 0.05 eV, hole barrier 1.24 eV, dipole −1.20 eV and work of separation 0.32 J/m², with a bare ionisation energy of 6.25 eV for CdTe and Bi–Te nearest across (its joined cell's furthest atom, of Te, moved 1.10 Å; less sure, for charge in r²SCAN's own bands)"], "bonding": "shortest distance across 3.19 Å (Bi–Cd, the film's atom first); contacts within 1.17 times their covalent radii and 0.7 Å of both atoms' shortest: Bi–Cd 4.7 per nm² at 3.19–3.20 Å, La–Te 4.7 per nm² at 3.32 Å, La–Cd 4.7 per nm² at 3.38 Å", "structure": {"cell_A": [[4.615, 4.615, 0.0], [-4.615, 4.615, 0.0], [0.0, 0.0, 46.08]], "symbols": "Cd Te Te Cd Cd Te Te Cd Cd Te Te Cd Cd Te Te Cd Cd Te Te Cd Cd Te Te Cd Cd Te Te Cd La Bi La Bi La Bi La Bi La Bi La Bi La Bi La Bi", "substrate_atoms": 28, "positions_from_the_learned_potential_A": [[-2.31, 6.92, 6.61], [-0.32, 2.31, 6.65], [0.32, 6.92, 6.64], [0.0, 0.0, 8.32], [0.0, 4.62, 8.33], [2.31, 4.6, 9.97], [-2.31, 4.63, 9.97], [-2.31, 6.92, 11.6], [-2.31, 2.31, 11.6], [0.0, 2.31, 13.23], [-0.0, 6.92, 13.23], [-4.62, 4.62, 14.86], [0.0, 4.62, 14.86], [2.31, 4.62, 16.49], [-2.31, 4.62, 16.49], [-2.31, 6.92, 18.12], [-2.31, 2.31, 18.12], [-0.0, 2.31, 19.76], [-0.0, 6.92, 19.76], [-4.62, 4.62, 21.39], [0.0, 4.62, 21.39], [2.3, 4.61, 23.01], [-2.3, 4.61, 23.01], [-2.31, 6.92, 24.64], [-2.3, 2.3, 24.64], [0.0, 2.04, 26.26], [0.0, 7.18, 26.25], [-0.01, 4.61, 27.23], [-2.29, 4.61, 39.34], [0.02, 6.91, 39.47], [0.02, 2.29, 36.17], [-2.29, 4.6, 36.12], [-2.26, 4.61, 32.81], [0.01, 2.27, 32.84], [0.01, 2.2, 29.51], [-2.19, 4.61, 29.48], [2.32, 4.61, 39.34], [0.02, 2.3, 39.47], [0.02, 6.91, 36.17], [2.32, 4.6, 36.12], [2.28, 4.61, 32.81], [0.01, 6.95, 32.84], [0.01, 7.02, 29.51], [2.2, 4.61, 29.47]], "relaxed_positions_A": [[-2.31, 6.92, 6.61], [-0.32, 2.31, 6.65], [0.32, 6.92, 6.64], [0.0, 0.0, 8.32], [0.0, 4.62, 8.33], [2.31, 4.6, 9.97], [-2.31, 4.63, 9.97], [-2.31, 6.92, 11.6], [-2.31, 2.31, 11.6], [0.0, 2.31, 13.23], [0.0, 6.92, 13.23], [-4.62, 4.62, 14.86], [0.0, 4.62, 14.86], [2.31, 4.62, 16.49], [-2.31, 4.62, 16.49], [-2.31, 6.92, 18.12], [-2.31, 2.31, 18.12], [0.0, 2.31, 19.76], [0.0, 6.92, 19.76], [-4.62, 4.62, 21.39], [0.0, 4.62, 21.39], [2.3, 4.61, 23.01], [-2.3, 4.61, 23.01], [-2.31, 6.92, 24.64], [-2.31, 2.31, 24.64], [0.0, 2.01, 26.26], [0.0, 7.21, 26.26], [-0.0, 4.61, 27.17], [-2.3, 4.62, 39.38], [0.01, 6.92, 39.5], [0.01, 2.3, 36.2], [-2.3, 4.61, 36.16], [-2.28, 4.61, 32.83], [0.01, 2.27, 32.88], [0.01, 2.23, 29.57], [-2.22, 4.61, 29.47], [2.32, 4.62, 39.38], [0.01, 2.31, 39.5], [0.01, 6.92, 36.2], [2.31, 4.61, 36.16], [2.29, 4.61, 32.83], [0.01, 6.95, 32.88], [0.01, 6.99, 29.57], [2.23, 4.61, 29.46]], "largest_force_eV_per_A": 0.039}, "notes_on_the_results": {"warnings": ["CdTe's bare levels, and so the dipole, are those of its partly filled plane, and may be far from a real surface's. So may the line-up, where the crystals hardly bond.", "LaBi has few states at its Fermi level, which its faces, strain or doping can therefore move, and it's calculated without spin–orbit coupling.", "Alone, the slab of CdTe has rearranged, moving an atom of Cd by 1.6 Å. Its bare levels are that slab's, and the work is measured against it."]}, "run_times": ["structure search with the learned potential PET-MAD and D3 (44 atoms): 95 s on 16 vCPUs (Intel Xeon).", "r²SCAN+rVV10 potentials and edges of a bulk crystal in our DFT code (2 atoms): 4 s on 16 vCPUs (AMD EPYC).", "HSE06 band edges of a bulk crystal in our DFT code (2 atoms): 9 s on 16 vCPUs (AMD EPYC).", "r²SCAN+rVV10 relaxation of a slab in our DFT code, 5 runs (16 to 44 atoms): 48 to 494 s each on 16 vCPUs (AMD EPYC, Intel Xeon).", "r²SCAN+rVV10 single point of a slab in our DFT code, 2 runs (44 atoms): 194 to 253 s each on 60 vCPUs (Intel Xeon).", "r²SCAN+rVV10 single point of a slab in our DFT code, 3 runs (16 to 28 atoms): 98 to 249 s each on 16 vCPUs (Intel Xeon)."]}